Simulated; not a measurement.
{"film": "amorphous In–Ga–Zn oxide (In:Ga:Zn = 1:1:4)", "defect": "an added N₂ molecule", "series": "N₂ molecules in amorphous In–Ga–Zn oxide (In:Ga:Zn = 1:1:4), from site to site", "method": "Plane-wave PAW DFT in our DFT code, at the one k-point (¼, ¼, ¼) and at the film's own fixed lattice. r²SCAN found the structures, with the middle of a smooth cutoff at 330 eV in the searches and then at 540 eV. HSE06, DD-PBE0 and HISS are single points at those structures, at 510 eV. DD-PBE0 has 1/ε∞ = 0.272 of exact exchange, by the film's calculated ε∞, and HISS is a double range-separated hybrid. An even number of electrons was relaxed without spin, and then tested for a lower magnetic state in r²SCAN, but not in the hybrids. \"HSE06, relaxed\" is no single point, but has each structure converged again in HSE06. At each charge DFT relaxed starting structures about the site. Where a first round of those gave a form of the wanted sort, with an even number of electrons, a learned potential proposed more. The lowest form of that sort was taken, which needn't be the lowest in the cell. Where hops were searched, it then settled, step by step, into any lower minimum that it reaches with its charge kept, either over less than 0.2 eV or, if that minimum is no hop away, by a way no higher than its lowest hop. The film wasn't annealed about it. Only whole, neutral N₂ was searched. The first starts lay within about 3.5 Å of the chosen O, and were followed wherever they relaxed to. No dispersion correction was added, which would lower a molecule's energy in the film. Its turning and rattling are treated as harmonic vibrations, which is crude in a wide void. A formation energy counts from the free molecule at rest. The edges are from a 2×2×2 mesh through Γ. Electrons that spread over more than a quarter of the atoms are the band's, and give no value. Atoms' charges and spins, lengths and harmonic wavenumbers are r²SCAN's, the last with all but the defect's own atoms held. A free energy adds the ideal gases, those atoms' modes and an O₂'s spin states, less the chosen O's three modes for each O of the film that those atoms include or replace, and no other change in the film's vibrations or edges. To see whether the glass itself had relaxed, each of r²SCAN's forms was undone and relaxed, which can miss a gain. A form one hop away wasn't, and may include one. It's the end of a hop that was recorded, and others may end lower. In, Ga and Zn count as bonded to O, F or N within 2.65, 2.35 and 2.5 Å, and to Cl within 0.35 more. Two anions are bonded within 2.1 Å, or 2.3 with Cl. A metal's count of O leaves out an added O₂. Its bond to O is broken or made if it passes that length by 0.15 Å on both sides. Coordinates are in Å from the middle of the defect's anions, or from the O that has most of a lone hole, as are a form's distances to the chosen site and to other forms. The film's change leaves out any atom that is added or taken out, with its bonds.", "film's_making": "The film is modelled by 6 cubic, periodic and stoichiometric cells of 156 atoms, with no surface and no hydrogen of their own. A learned potential cooled each from a melt, at 10 K/ps from 1,900 to 700 K, at no pressure. 2 more of this film's cells were dropped for beginning to crystallise. r²SCAN relaxed the cells to zero pressure, though a cube keeps a shear stress of about 1 GPa, and aged them: it put a vacancy (neutral, and +2) or a proton at each O, or a hydride beside each metal atom, relaxed, undid that and relaxed again, and kept any form that was over 0.04 eV lower with no O–O or metal–metal bond. A wider search can still find lower ones. A sputtered or ALD film isn't made so, and its structure may differ.", "known_errors": "At 30 sites of ten such defects in three compositions, r²SCAN's search was repeated with up to twice the starts and other random shakes. Of their 55 forms, 51 kept their energy within 0.05 eV. The other four differed by 0.3 to 0.5 eV (20 to 35% of r²SCAN's mean gap), two each way, so a search can miss a lower form. In cells four times as large, relaxed again in r²SCAN at the lower cutoff and with no new search, 55 formation energies moved by 0.13 eV, and 39 levels by 0.12 (root mean squares; both about 9% of that gap). Those of charged added O, of two holes and of two trapped electrons moved by up to 0.5. At the same structures, 16 r²SCAN levels differed in VASP by 0.04 eV, and 47 formation energies by 0.08 (root mean squares; 3 and 6% of that gap).", "lab_check": "No energy or level of this defect in an amorphous film was compared with a measurement, so those and their trends with composition are unchecked.", "cell": {"atoms": "In12 Ga12 Zn48 O84", "side_Å": 12.43, "film's_density_g/cm³": 5.7}, "site": "cell 2, site 75, an O that was chosen beside its cell's widest void", "cell's_gap_eV": {"r²SCAN": 1.26, "HSE06": 2.4, "DD-PBE0": 3.3, "HISS": 3.3, "HSE06, relaxed": 2.43}, "charges": [{"charge": "0", "starting_structures": "36", "it_is": "an N₂ molecule", "bonds": ["N–N at 1.096 Å"], "its_anions": [{"atom": "N", "its_metals_(and_how_many_O_each_has)": "none", "Bader_charge_e": -0.01}, {"atom": "N", "its_metals_(and_how_many_O_each_has)": "Zn at 2.46 Å (4 O)", "Bader_charge_e": -0.09}], "from_the_chosen_site_Å": 3.01, "film's_change": {"furthest_move": "Zn by 2.22 Å", "move_over_0.5_Å": "8 Zn, 7 O and 2 In", "bonds_broken": "4 In–O and 6 Zn–O", "bonds_made": "2 In–O and 9 Zn–O"}, "atoms_within_3.5_Å_xyz": "N -0.50 0.03 -0.23; N 0.50 -0.03 0.23; O 0.01 2.24 1.55; O -0.92 -2.51 0.64; Zn 1.91 1.75 1.17; O -0.26 -0.54 -2.82; Zn -1.66 2.33 0.53; O 1.82 -2.39 -0.72; Zn 0.95 -2.87 1.01; Zn 0.77 -2.05 -2.35; Zn -1.28 -1.78 2.45; Zn 3.16 -1.20 0.04; O 3.33 0.68 0.04; Zn -2.13 -1.04 -2.48; O -3.17 1.14 0.85", "its_own_atoms'_wavenumbers_cm⁻¹": [2359, 223, 215, 150, 113, 97], "formation_energy_eV": {"r²SCAN": 1.05, "HSE06": 1.5, "DD-PBE0": 1.48, "HISS": 1.48, "HSE06, relaxed": 1.5}, "to_add_for_a_free_energy_eV": {"against": "1 bar of N₂"}}], "notes": ["At charge 0, this is the form into which it settled while its hops were searched, 0.26 eV under the first search's lowest in r²SCAN.", "At charge 0, the film doesn't go back once the defect is undone, but in r²SCAN stays 0.47 eV over where it began."], "note_on_the_runs": "A run of rough relaxations has up to four, with the time of all and the steps of the longest.", "run_times": ["rough r²SCAN relaxations of a search, in our DFT code, 12 runs (156 to 158 atoms): 74 to 938 s each on 4 vCPUs (AMD EPYC, Intel Xeon).", "relaxations with a learned potential, and not DFT (158 atoms): 6 s on one shared H100.", "r²SCAN relaxation and single point, in our DFT code, 5 runs (156 to 158 atoms): 196 to 422 s each on 8 vCPUs (AMD EPYC, AMD EPYC 9755, Intel Xeon).", "single points in HSE06, DD-PBE0, HISS, with the search for lower states, in our DFT code, 2 runs (158 atoms): 37 to 49 s each on one H100.", "HSE06 relaxation and single point, in our DFT code, 2 runs (158 atoms): 23 to 30 s each on one H100.", "r²SCAN force constants by finite differences, in our DFT code, 3 runs (156 to 158 atoms): 296 to 699 s each on 8 vCPUs (AMD EPYC 9755, Intel Xeon).", "the molecule N₂ in each method, with its modes, in our DFT code (2 atoms): 216 s on 8 vCPUs (Intel Xeon).", "rough r²SCAN relaxations of a search, in our DFT code (156 atoms): 28 s on 8 vCPUs (AMD EPYC).", "single points in HSE06, DD-PBE0, HISS, with the search for lower states, in our DFT code (156 atoms): 35 s on one H200.", "HSE06 relaxation and single point, in our DFT code (156 atoms): 18 s on one H200.", "single points in r²SCAN, HSE06, DD-PBE0, HISS, with the search for lower states, in our DFT code (156 atoms): 108 s on one H200.", "single points in HSE06, with the search for lower states, in our DFT code (156 atoms): 43 s on one H200."]}